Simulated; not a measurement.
{"subject": "a clean grain boundary", "material": "C (diamond)", "boundary": "Σ83 (735)[11-2] symmetric tilt boundary", "method": "Plane-wave PAW DFT in our DFT code, at 0 K, without vibrations or spin–orbit coupling. The cell is a periodic bicrystal of 106 atoms, with two equivalent boundaries about 11 Å apart. r²SCAN relaxed its atoms (to 0.01 eV/Å, from a shaken start in place of the program's test for saddles) and its third vector, with the other two held at r²SCAN's bulk lattice. The boundary's energy is the bicrystal's excess over the perfect crystal, on the same k-points in the plane. The work of separation is the energy to part one boundary into two faces in 2 times its repeat, so it has no plastic work and no larger reconstruction. The faces are as the cut leaves them, and may keep part of the boundary. They may also be rough, or rebuild within that repeat as they relax. r²SCAN relaxed the faces on a coarser mesh, and their energy is on one as fine as the bicrystal's. Wherever its k-points in the plane aren't the bicrystal's, the work counts from a further single point of the bicrystal on them. The values in HSE06 and PBEsol are single points on r²SCAN's structures, scaled evenly to each method's own bulk volume. The bicrystal's mesh has 14 k-points (10 in HSE06), a Gaussian smearing of 0.01 eV is extrapolated to none, and the smooth cutoff's middle is 450 eV in r²SCAN, 390 eV in HSE06 and 450 eV in PBEsol. The search for lower electronic states was on for these energies.", "search": "Potentials only proposed the structures. 4,411 trials, many with annealing, varied the grains' slide and the boundary's number of atoms, in repeats of up to 2 coincidence cells. Most ran on Tersoff's and Kumagai's potentials for silicon, scaled to this lattice, and the learned potential PET-MAD ranked the best. The first two searches, which were independent, ended on the same energy. r²SCAN relaxed 5 candidates, and this is the lowest that ended soundly, or the simplest within 0.003 J/m² plus 0.7% of it. The cut is the weakest that the potential found in 869 trials, in the boundary's own repeat and a larger one. It tried flat and wavy cuts, and others from annealing which side each atom goes to, on a fitted count of broken bonds.", "lab_check": "Our energies of semiconductors' boundaries have no lab check, as we found no usable measurement in Si or Ge.", "our_tests": "These are of samples from all our crystals. Of 62 boundaries searched again, about three times as long and from other seeds, 4 fell by 3 to 5% in energy and no other by over 1%. In 30, grains 1.7 times as thick changed the energy by 1.3% on average (at most 6.5%), and the excess volume by 0.03 Å (10% of its mean). Relaxing 13 again, with no symmetry and the program's own tolerances and test for saddles, left 12 within 0.5%, while one grain of the other transformed. On six, VASP's r²SCAN was within 3% of our DFT code's in the work of separation, and in the energy within 4%, or 0.003 J/m² for a twin of 0.02.", "doubts": ["Its work of separation is an upper bound, as a larger repeat or a further search may find a weaker cut.", "Some of these results are doubtful; see the notes after them."], "geometry": {"relation": "The upper grain is the lower one turned by 180° about the boundary's normal.", "disorientation_deg": 42.7, "lower_grain's_directions": {"x": "[11-2]", "y": "[-11 19 4]"}, "r²SCAN_lattice_constants_A": [3.56, 3.56, 3.56], "in_series": ["symmetric tilt about [11-2], at 143.8° (the tilt angle, which is 0° on (1-10))"]}, "boundary_energy_J_m2": {"r²SCAN": 4.52, "HSE06": 4.583, "PBEsol": 4.341}, "work_of_separation_J_m2": {"r²SCAN": 7.43, "HSE06": 8.01, "PBEsol": 7.74}, "agreement": "The methods agree on the sign of the boundary's energy, and span 5% of r²SCAN's value. The methods agree on the sign of the work of separation, and span 8% of r²SCAN's value.", "r²SCAN_plain_faces": {"about": "r²SCAN relaxed the perfect crystal's slab, 14 Å thick or more and in its smallest repeat, at the flat cut on this plane that the potential found weakest. Where the grains' planes differ, it's the mean of their two slabs. The work to those faces is the work of that cleaving less the boundary's energy.", "work_of_cleaving_the_perfect_crystal_J_m2": 11.72, "work_of_separation_to_those_faces_J_m2": 7.2}, "r²SCAN_form": {"about": "A bond joins atoms within 1.93 Å. An atom is disturbed if its nearest shells, of twelve or more atoms, lie, as a root mean square, over a tenth of the shortest bond from their places in either grain. A hole's radius is the distance from its middle to the nearest nucleus. Counts are for one boundary.", "excess_volume_A3_per_A2": 0.16, "repeat_in_coincidence_cells": 1, "repeat's_area_A2": 28.9, "the_boundary's_plane_is": "no mirror or glide plane", "disturbed_atoms_per_nm2": 93.5, "net_bonds_missing_per_nm2": 0.0, "bonds_cut_in_separation_per_nm2": 34.6, "shortest_distances_A": {"bicrystal": {"C–C": 1.44}, "bulk": {"C–C": 1.54}}, "roomiest_hole's_radius_A": {"bicrystal": 1.84, "bulk": 1.54}}, "r²SCAN_sites": {"about": "The 12 most disturbed of the boundary's unlike sites, and then the bulk's.", "columns": ["element", "height_over_the_boundary_A", "in_each_repeat", "bonds", "shortest_bond_A", "mean_bond_A", "voronoi_volume_A3", "bader_charge_e"], "rows": [["C", -0.44, 1, 4, 1.46, 1.49, 6.1, -0.05], ["C", -0.11, 1, 4, 1.51, 1.55, 6.8, -0.12], ["C", -0.1, 1, 4, 1.44, 1.48, 5.7, -0.06], ["C", 0.51, 1, 4, 1.46, 1.54, 5.9, 0.04], ["C", -0.06, 1, 4, 1.53, 1.57, 6.0, 0.0], ["C", 0.79, 1, 4, 1.53, 1.56, 6.0, 0.0], ["C", -1.52, 1, 4, 1.51, 1.54, 5.8, 0.03], ["C", -0.75, 1, 4, 1.5, 1.52, 5.6, 0.01], ["C", 1.42, 1, 4, 1.54, 1.56, 6.0, 0.02], ["C", -0.57, 1, 4, 1.52, 1.59, 6.6, -0.03], ["C", 0.76, 1, 4, 1.52, 1.54, 5.7, -0.03], ["C", -1.29, 1, 4, 1.44, 1.5, 5.3, 0.01], ["C", "bulk", null, 4, 1.54, 1.54, 5.6, 0.0]]}, "band_edges_eV": {"about": "The bicrystal's levels are of its sampled k-points alone, which can miss their extremes by tenths of an eV, and a level within about 0.05 eV of an edge can't be told from it. The grains' edges are the perfect crystal's, aligned by the potentials at the atoms in their middles, and where the grains differ, the edge nearer to midgap is taken, and their offset alone narrows the cell's gap. A level beyond its edge, or a gap wider than the crystal's, comes from that sampling or the thin grains, and means only that no level was found in the gap there.", "r²SCAN": {"gap": 4.51, "the_perfect_crystal's_gap": 4.36, "highest_filled_level_over_the_valence_edge": -0.24, "lowest_empty_level_over_the_conduction_edge": -0.09}, "HSE06": {"gap": 5.52, "the_perfect_crystal's_gap": 5.36, "highest_filled_level_over_the_valence_edge": -0.24, "lowest_empty_level_over_the_conduction_edge": -0.08}, "PBEsol": {"gap": 4.19, "the_perfect_crystal's_gap": 4.04, "highest_filled_level_over_the_valence_edge": -0.22, "lowest_empty_level_over_the_conduction_edge": -0.07}}, "r²SCAN_other_forms": [{"repeat_in_coincidence_cells": 2, "boundary_energy_J_m2": 4.746, "excess_volume_A3_per_A2": 0.14}, {"repeat_in_coincidence_cells": 1, "boundary_energy_J_m2": 5.051, "excess_volume_A3_per_A2": 0.17}], "r²SCAN_structure": {"about": "The relaxed bicrystal, in Cartesian Å. One boundary lies at z = 10.52, and the other at about 0.", "cell": [[4.36, 0.0, 0.0], [-0.727, 6.62, 0.0], [0.0, 0.0, 21.032]], "atoms": ["C 3.77 5.31 0.51", "C 2.68 3.05 0.76", "C 2.40 4.58 0.79", "C -0.21 3.12 1.16", "C 0.48 1.78 1.18", "C 2.70 0.66 1.42", "C 1.95 2.00 1.58", "C -0.24 5.99 1.89", "C 4.13 0.76 2.04", "C 1.99 4.91 2.23", "C 1.23 6.22 2.29", "C -0.20 3.66 2.64", "C 3.43 5.02 2.80", "C 1.96 2.47 3.04", "C 1.25 3.83 3.10", "C 4.14 1.25 3.47", "C 3.42 2.62 3.53", "C 1.97 0.08 3.80", "C 1.24 1.43 3.93", "C 3.42 5.49 4.24", "C 3.41 0.23 4.34", "C 1.24 4.31 4.58", "C 0.52 5.67 4.68", "C 3.41 3.10 5.01", "C 2.68 4.46 5.09", "C 1.24 1.90 5.40", "C 0.51 3.25 5.47", "C 3.42 0.71 5.81", "C 2.69 2.06 5.91", "C 0.53 6.14 6.14", "C 0.53 0.88 6.29", "C 2.68 4.94 6.54", "C 1.96 6.30 6.68", "C 0.51 3.73 6.92", "C -0.21 5.09 6.96", "C 2.69 2.55 7.40", "C 1.95 3.91 7.43", "C 0.53 1.36 7.80", "C -0.22 2.70 7.86", "C 2.69 0.18 8.20", "C -0.21 5.56 8.33", "C 1.98 1.52 8.36", "C 4.18 0.27 8.59", "C 1.94 4.44 8.87", "C 1.18 5.74 9.00", "C 3.41 4.60 9.22", "C -0.20 3.25 9.29", "C 1.22 3.47 9.76", "C 2.03 2.20 9.95", "C 0.06 0.23 10.07", "C 0.58 6.06 10.40", "C 3.54 5.41 10.41", "C 3.44 2.51 10.45", "C -0.14 1.31 11.02", "C 0.95 3.57 11.28", "C 1.24 2.04 11.31", "C 3.84 3.50 11.68", "C 3.15 4.84 11.69", "C 0.94 5.96 11.94", "C 1.69 4.62 12.10", "C 3.87 0.63 12.41", "C -0.49 5.86 12.56", "C 1.64 1.71 12.75", "C 2.40 0.40 12.81", "C 3.84 2.96 13.15", "C 0.21 1.60 13.32", "C 1.67 4.15 13.56", "C 2.39 2.79 13.62", "C -0.50 5.37 13.99", "C 0.22 4.00 14.05", "C 1.67 6.54 14.32", "C 2.39 5.19 14.45", "C 0.21 1.13 14.75", "C 0.22 6.39 14.86", "C 2.39 2.32 15.10", "C 3.11 0.95 15.20", "C 0.22 3.52 15.52", "C 0.95 2.16 15.61", "C 2.39 4.72 15.91", "C 3.12 3.37 15.99", "C 0.22 5.91 16.33", "C 0.95 4.56 16.43", "C 3.11 0.48 16.66", "C 3.11 5.74 16.81", "C 0.95 1.68 17.06", "C 1.67 0.32 17.20", "C 3.12 2.89 17.44", "C 3.84 1.53 17.47", "C 0.95 4.07 17.92", "C 1.69 2.71 17.95", "C 3.10 5.26 18.31", "C 3.85 3.92 18.37", "C 0.95 6.44 18.72", "C 3.84 1.06 18.85", "C 1.65 5.10 18.87", "C -0.55 6.35 19.11", "C 1.69 2.18 19.39", "C 2.45 0.88 19.51", "C 0.22 2.02 19.74", "C 3.83 3.37 19.80", "C 2.41 3.15 20.28", "C 1.61 4.42 20.46", "C 3.57 6.39 20.59", "C 3.06 0.56 20.92", "C 0.10 1.21 20.93", "C 0.20 4.12 20.97"]}, "notes_on_the_results": {"doubts": ["On the final mesh the cleaved cell has a force of 1.1 eV/Å left.", "In r²SCAN, HSE06 and PBEsol the cleaved cell is spin-polarised."]}, "run_times": ["search for the boundary's low forms, on Tersoff's potential for silicon (in LAMMPS) and the learned potential PET-MAD, 2 runs: 1,141 to 1,431 s each on 16 vCPUs (Intel Xeon).", "search for the boundary's low forms, on Kumagai's potential for silicon (in LAMMPS) and the learned potential PET-MAD, 2 runs: 1,097 to 1,436 s each on 16 vCPUs (Intel Xeon).", "r²SCAN relaxation of the bulk, in our DFT code (2 atoms): 4 s on 16 vCPUs (AMD EPYC).", "r²SCAN relaxation of one form of the boundary, with single points of it and of the perfect crystal, in our DFT code, 5 runs (104 to 212 atoms): 37 to 323 s each on 16 vCPUs (AMD EPYC, Intel Xeon).", "r²SCAN single points of the bicrystal and the perfect crystal, in our DFT code, 3 runs (104 to 208 atoms): 10 to 17 s each on one H100.", "search for the weakest cut, on the learned potential PET-MAD, 2 runs (106 to 212 atoms): 115 to 212 s each on 16 vCPUs (AMD EPYC).", "r²SCAN relaxation and single point of the cleaved cell, in our DFT code, 4 runs (72 to 212 atoms): 32 to 62 s each on one H100.", "search for the weakest cut, by annealing on broken bonds and then on the learned potential PET-MAD, 2 runs (106 to 212 atoms): 175 to 796 s each on 16 vCPUs (Intel Xeon).", "r²SCAN single point of the bicrystal, on the k-points of its wider cleaved cell, in our DFT code (106 atoms): 8 s on one H100.", "HSE06 relaxation of the bulk, in our DFT code (2 atoms): 16 s on 16 vCPUs (AMD EPYC).", "HSE06 single points of the bicrystal and the perfect crystal, in our DFT code (106 atoms): 31 s on one H100.", "HSE06 single point of the cleaved cell, in our DFT code (212 atoms): 70 s on one H100.", "HSE06 single point of the bicrystal, on the k-points of its wider cleaved cell, in our DFT code (106 atoms): 24 s on one H100.", "PBEsol relaxation of the bulk, in our DFT code (2 atoms): 5 s on 16 vCPUs (AMD EPYC).", "PBEsol single points of the bicrystal and the perfect crystal, in our DFT code (106 atoms): 13 s on one H100.", "PBEsol single point of the cleaved cell, in our DFT code (212 atoms): 24 s on one H100.", "PBEsol single point of the bicrystal, on the k-points of its wider cleaved cell, in our DFT code (106 atoms): 10 s on one H100.", "search for the perfect crystal's weakest flat cut, on the learned potential PET-MAD (72 atoms): 49 s on 8 vCPUs (AMD EPYC)."]}